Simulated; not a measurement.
{"material": "Pm-3m PrHg(100) on Pnma BiCuS₂(001)", "family": "metals on semiconductors and insulators", "design": {"substrate": "BiCuS2", "film": "PrHg", "fit": 1}, "method": "One abrupt interface between two stoichiometric slabs in vacuum, at 0 K, with the film strained to the substrate. Indices are on the axes of each space group's standard setting. Each crystal was relaxed beforehand in r²SCAN+rVV10 in VASP. The learned potential PET-MAD ranked its faces and endings, and with D3 chose the arrangement, and but for magnetic metals and some other magnets set the film's thinning and inner displacements and each slab's far face, which DFT holds as they are. r²SCAN+rVV10 in our DFT code (PAW, 480 eV, dipole correction) relaxed up to 6 Å on each side of the interface, and the same atoms of each slab alone, for up to three pairs of endings. The values are those of the pair with the highest work of separation less the cost of its two cuts, which is the potential's less what the bare slabs gain in DFT. Band edges are those of the unstrained bulk crystals in HSE06, plus any spin–orbit shift, lined up by the atoms' potentials in each slab's middle, and followed to the interface along any field there. The spin–orbit shifts of BiCuS₂ are HSE06's own, on that build. They're how far the whole zone's edges move, against the mean potential, when the coupling is turned on.", "check_against_measurements": {"summary": "The barriers were compared with published measurements on 249 pairs, whatever face was measured and with a pair's two barriers related by its measured gap, and were 0.45 eV off for electrons and 0.53 for holes (root mean square), with the largest misses on wide gaps. Their differences between two substrates under one metal beat predicting none, though for electrons only narrowly without the gaps of over 5 eV, but those between two metals on one substrate didn't: they were 0.44 eV off against 0.38, though 70% of those measured at 0.2 eV or more had the right sign. The works were compared with those of 62 pairs, mostly from liquid drops on ceramics or glass and then raised by 28% (the median by which the solid metals' calculated surface energies exceed their liquids' measured surface tensions), and were 0.76 J/m² too high on average, most of all on nitrides, SiC and diamond, and their differences were worse than predicting none (1.04 against 0.54 J/m²). The dipole is unchecked. Where two metals' barriers were calculated to differ by 0.65 eV or more, the measured difference was typically a third of that, so a ranking of metals is the calculation's, and may not hold in real contacts. The 25 electron barriers that were calculated at 0.6 eV or less, with 1.5 eV or more for holes, were 0.5 eV too low on average. About a fifth of the library was added after this comparison: most of its magnets, ordered alloys and semimetals, every crystal of over 24 atoms, and those with Pr, Nd or a noble gas. Eleven electron barriers with those metals, seven of them Cr's, were then 0.77 eV off, or 0.43 without Cr on BN, which was 2.2 eV too low. Three more were stopped unfinished.", "properties": {"electron barrier": {"bar": "missed, with an error in a change of substrate of 0.63 eV, against a bar of 0.40 and 1.31 for predicting no change", "least_change_taken_as_resolved": "0.65 eV"}, "hole barrier": {"bar": "missed, with an error in a change of substrate of 0.80 eV, against a bar of 0.40 and 1.71 for predicting no change", "least_change_taken_as_resolved": "0.8 eV"}}, "failed": {"a barrier's change between two metals on one substrate": "an error of 0.44 eV, against a bar of 0.40 and 0.38 for predicting no change", "work of separation": "an error in a change of 1.04 J/m², against a bar of 0.45 and 0.54 for predicting no change"}}, "known_limit": "Against measurements of liquid metals on crystals with a gap, this method's works of separation did worse than predicting no change. They are those of ideal, clean faces, and can be many times the measured ones, above all on diamond, SiC and nitrides.", "warnings": ["The 4f electrons of Pr are held in the core, as for a trivalent atom, by pslibrary's PAW files with an added f projector that was set by agreement with VASP.", "Nothing tests how far the two crystals would react in time, or whether this interface could be grown. Other faces, endings or oxygen contents can give very different values."], "caution": "Some of these results are doubtful; see the notes after them.", "substrate": {"formula": "BiCuS2", "space_group": "Pnma", "lattice_lengths_A": [6.179, 3.892, 14.384], "face": "(001)", "cells_in_the_ending": 1, "outer_planes_before_relaxing": "CuS, S at 1.2 Å, Bi at 1.7 Å", "on_the_relaxed_bare_face": "each element's outermost atom lies at a depth of 0.0 Å for S, 0.7 Å for Cu and 1.7 Å for Bi", "hse06_gap_eV": 1.08, "r2scan_rvv10_gap_without_spin_orbit_coupling_eV": 0.73, "spin_orbit_coupling_included": true, "bare_ionisation_energy_eV": 6.01, "bare_electron_affinity_eV": 4.93}, "film": {"formula": "PrHg", "space_group": "Pm-3m", "lattice_lengths_A": [3.825, 3.825, 3.825], "face": "(100)", "cells_in_the_ending": 1, "outer_planes_before_relaxing": "Pr, Hg at 1.9 Å", "on_the_relaxed_bare_face": "each element's outermost atom lies at a depth of 0.0 Å for Pr and 1.7 Å for Hg", "note": "The lattice lengths are the unstrained crystal's, and the bare levels the strained film's.", "bare_work_function_eV": 3.18}, "fit": "5 cells of PrHg(100) on 3 of BiCuS₂(001), with [010] along [010], in 72.1 Å² and 136 atoms; the film is strained by +1.7% and −3.1% in the plane and +1.3% along its normal", "values": {"electron_barrier_eV": 0.03, "hole_barrier_eV": 1.05, "work_of_separation_J_per_m2": 3.33, "shortest_distance_across_A": 2.78, "interface_dipole_eV": -1.78}, "standard_errors": {}, "definitions": {"electron_barrier_eV": "The substrate's conduction edge less the Fermi level.", "hole_barrier_eV": "The Fermi level less the substrate's valence edge.", "work_of_separation_J_per_m2": "The energy to part the interface into two relaxed slabs, with the film still strained.", "shortest_distance_across_A": "The shortest distance between an atom of the substrate and one of the film.", "interface_dipole_eV": "How far joining raises the film's levels against the substrate's, from where a common vacuum level puts them."}, "search": ["the learned potential PET-MAD, with D3's dispersion, relaxed 32 placings of 2 pairs of endings, and has a work of separation of 3.45 J/m² for this one", "BiCuS₂ ends, before relaxing and in one cell of its face, in CuS, S at 1.2 Å, Bi at 1.7 Å", "PrHg ends, before relaxing and in one cell of its face, in Pr, Hg at 1.9 Å", "the potential has no spin, and was given La in place of Pr"], "other_endings": [], "bonding": "shortest distance across 2.78 Å (Pr–S, the film's atom first); contacts within 1.17 times their covalent radii and 0.7 Å of both atoms' shortest: Pr–S 26.3 per nm² at 2.78–3.04 Å, Pr–Cu 8.3 per nm² at 2.97–3.47 Å, Pr–Bi 1.4 per nm² at 3.48 Å", "structure": {"cell_A": [[3.892, 0.0, 0.0], [0.0, 18.536, 0.0], [0.0, 0.0, 57.6]], "symbols": "S Cu S Bi Bi S Cu S S Cu S Bi Bi S Cu S S Cu S Bi Bi S Cu S S Cu S Bi Bi S Cu S S Cu S Bi Bi S Cu S S Cu S Bi Bi S Cu S S Cu S Bi Bi S Cu S S Cu S Bi Bi S Cu S S Cu S Bi Bi S Cu S S Cu S Bi Bi S Cu S S Cu S Bi Bi S Cu S S Cu S Bi Bi S Cu S Hg Pr Hg Pr Hg Pr Hg Pr Hg Pr Hg Pr Hg Pr Hg Pr Hg Pr Hg Pr Hg Pr Hg Pr Hg Pr Hg Pr Hg Pr Hg Pr Hg Pr Hg Pr Hg Pr Hg Pr", "substrate_atoms": 96, "positions_from_the_learned_potential_A": [[2.92, 5.33, 7.15], [2.92, 1.26, 7.85], [0.98, 2.24, 8.33], [0.97, 4.76, 8.85], [2.92, 1.47, 10.83], [2.92, 3.98, 11.31], [0.97, 4.66, 12.37], [0.97, 0.75, 12.48], [0.97, 3.84, 14.5], [0.97, 1.57, 14.61], [2.92, 0.85, 15.66], [2.92, 4.52, 16.2], [0.97, 1.66, 17.98], [0.97, 5.32, 18.51], [2.92, 4.61, 19.56], [2.92, 2.34, 19.67], [2.92, 5.42, 21.69], [2.92, 1.52, 21.81], [0.97, 2.24, 22.86], [0.97, 4.75, 23.39], [2.92, 1.43, 25.17], [2.92, 3.94, 25.7], [0.97, 4.66, 26.75], [0.97, 0.75, 26.87], [0.97, 3.84, 28.88], [0.97, 1.57, 29.0], [2.94, 0.87, 30.02], [2.91, 4.44, 30.6], [2.77, 1.72, 32.59], [2.77, 4.78, 34.23], [0.81, 3.47, 33.72], [1.18, 1.98, 35.67], [2.92, 11.51, 7.15], [2.92, 7.44, 7.85], [0.98, 8.42, 8.33], [0.97, 10.94, 8.85], [2.92, 7.65, 10.83], [2.92, 10.16, 11.31], [0.97, 10.84, 12.37], [0.97, 6.93, 12.48], [0.97, 10.02, 14.5], [0.97, 7.75, 14.61], [2.92, 7.03, 15.66], [2.92, 10.7, 16.2], [0.97, 7.84, 17.98], [0.97, 11.5, 18.51], [2.92, 10.79, 19.56], [2.92, 8.51, 19.67], [2.92, 11.6, 21.69], [2.92, 7.7, 21.81], [0.97, 8.41, 22.86], [0.97, 10.93, 23.39], [2.92, 7.61, 25.17], [2.92, 10.12, 25.7], [0.97, 10.84, 26.75], [0.97, 6.93, 26.87], [0.97, 10.02, 28.88], [0.97, 7.75, 29.0], [2.92, 6.98, 29.83], [2.93, 10.77, 30.52], [2.72, 8.04, 32.23], [0.54, 11.58, 33.15], [2.47, 10.56, 33.56], [2.56, 9.0, 35.32], [2.92, 17.69, 7.15], [2.92, 13.62, 7.85], [0.98, 14.6, 8.33], [0.97, 17.12, 8.85], [2.92, 13.83, 10.83], [2.92, 16.34, 11.31], [0.97, 17.01, 12.37], [0.97, 13.11, 12.48], [0.97, 16.2, 14.5], [0.97, 13.93, 14.61], [2.92, 13.21, 15.66], [2.92, 16.88, 16.2], [0.97, 14.02, 17.98], [0.97, 17.68, 18.51], [2.92, 16.97, 19.56], [2.92, 14.69, 19.67], [2.92, 17.78, 21.69], [2.92, 13.88, 21.81], [0.97, 14.59, 22.86], [0.97, 17.11, 23.39], [2.92, 13.79, 25.17], [2.92, 16.3, 25.7], [0.97, 17.01, 26.75], [0.97, 13.11, 26.87], [0.97, 16.2, 28.88], [0.97, 13.93, 29.0], [2.94, 13.42, 30.09], [2.9, 16.83, 30.55], [0.23, 14.29, 32.48], [1.18, 16.63, 34.76], [2.29, 14.74, 34.22], [2.4, 13.12, 35.85], [1.95, 12.84, 50.45], [0.01, 14.69, 48.61], [1.95, 12.85, 46.61], [3.89, 14.7, 44.59], [1.94, 12.85, 42.65], [3.87, 14.72, 40.62], [1.93, 12.72, 38.86], [0.44, 14.91, 36.85], [1.95, 9.13, 50.45], [0.01, 10.99, 48.61], [1.95, 9.14, 46.61], [3.89, 10.99, 44.59], [1.94, 9.14, 42.65], [0.02, 10.86, 40.6], [1.89, 9.14, 38.64], [0.51, 10.97, 36.09], [1.95, 5.42, 50.45], [0.01, 7.28, 48.61], [1.95, 5.43, 46.61], [3.89, 7.29, 44.59], [1.94, 5.43, 42.65], [3.72, 7.2, 40.49], [1.46, 6.04, 38.06], [0.77, 6.87, 34.71], [1.95, 1.72, 50.45], [0.01, 3.57, 48.61], [1.95, 1.73, 46.61], [3.89, 3.58, 44.59], [1.94, 1.73, 42.65], [0.09, 3.7, 40.54], [1.99, 1.61, 38.85], [3.19, 3.78, 36.82], [1.95, 16.54, 50.45], [0.01, 18.4, 48.61], [1.95, 16.56, 46.61], [3.89, 18.41, 44.59], [1.94, 16.55, 42.65], [0.04, 18.41, 40.68], [2.1, 16.9, 38.63], [3.1, 18.44, 35.77]], "relaxed_positions_A": [[2.92, 5.33, 7.15], [2.92, 1.26, 7.85], [0.98, 2.24, 8.33], [0.97, 4.76, 8.85], [2.92, 1.47, 10.83], [2.92, 3.98, 11.31], [0.97, 4.66, 12.37], [0.97, 0.75, 12.48], [0.97, 3.84, 14.5], [0.97, 1.57, 14.61], [2.92, 0.85, 15.66], [2.92, 4.52, 16.2], [0.97, 1.66, 17.98], [0.97, 5.32, 18.51], [2.92, 4.61, 19.56], [2.92, 2.34, 19.67], [2.92, 5.42, 21.69], [2.92, 1.52, 21.81], [0.97, 2.24, 22.86], [0.97, 4.75, 23.39], [2.92, 1.43, 25.17], [2.92, 3.94, 25.7], [0.97, 4.66, 26.75], [0.97, 0.75, 26.87], [0.97, 3.84, 28.88], [0.97, 1.57, 29.0], [2.94, 0.82, 29.97], [2.9, 4.45, 30.65], [3.64, 1.59, 32.43], [4.0, 4.73, 33.84], [2.01, 3.48, 33.71], [2.08, 1.95, 35.47], [2.92, 11.51, 7.15], [2.92, 7.44, 7.85], [0.98, 8.42, 8.33], [0.97, 10.94, 8.85], [2.92, 7.65, 10.83], [2.92, 10.16, 11.31], [0.97, 10.84, 12.37], [0.97, 6.93, 12.48], [0.97, 10.02, 14.5], [0.97, 7.75, 14.61], [2.92, 7.03, 15.66], [2.92, 10.7, 16.2], [0.97, 7.84, 17.98], [0.97, 11.5, 18.51], [2.92, 10.79, 19.56], [2.92, 8.51, 19.67], [2.92, 11.6, 21.69], [2.92, 7.7, 21.81], [0.97, 8.41, 22.86], [0.97, 10.93, 23.39], [2.92, 7.61, 25.17], [2.92, 10.12, 25.7], [0.97, 10.84, 26.75], [0.97, 6.93, 26.87], [0.97, 10.02, 28.88], [0.97, 7.75, 29.0], [2.91, 7.07, 30.04], [2.93, 10.84, 30.5], [2.34, 7.97, 32.52], [0.38, 11.67, 33.16], [2.31, 10.56, 33.4], [2.2, 9.2, 35.33], [2.92, 17.69, 7.15], [2.92, 13.62, 7.85], [0.98, 14.6, 8.33], [0.97, 17.12, 8.85], [2.92, 13.83, 10.83], [2.92, 16.34, 11.31], [0.97, 17.01, 12.37], [0.97, 13.11, 12.48], [0.97, 16.2, 14.5], [0.97, 13.93, 14.61], [2.92, 13.21, 15.66], [2.92, 16.88, 16.2], [0.97, 14.02, 17.98], [0.97, 17.68, 18.51], [2.92, 16.97, 19.56], [2.92, 14.69, 19.67], [2.92, 17.78, 21.69], [2.92, 13.88, 21.81], [0.97, 14.59, 22.86], [0.97, 17.11, 23.39], [2.92, 13.79, 25.17], [2.92, 16.3, 25.7], [0.97, 17.01, 26.75], [0.97, 13.11, 26.87], [0.97, 16.2, 28.88], [0.97, 13.93, 29.0], [2.88, 13.36, 30.01], [2.93, 16.84, 30.58], [0.35, 14.3, 32.62], [2.13, 16.72, 35.45], [2.33, 14.81, 34.27], [2.2, 13.1, 35.84], [2.13, 12.94, 50.11], [0.18, 14.79, 48.28], [2.13, 12.95, 46.28], [4.07, 14.8, 44.25], [2.12, 12.95, 42.32], [4.07, 14.79, 40.41], [2.1, 12.77, 38.65], [0.25, 14.93, 36.62], [2.13, 9.23, 50.11], [0.18, 11.09, 48.28], [2.13, 9.24, 46.28], [4.07, 11.09, 44.25], [2.12, 9.24, 42.32], [0.17, 10.92, 40.34], [2.08, 9.21, 38.4], [0.25, 11.1, 36.15], [2.13, 5.52, 50.11], [0.18, 7.38, 48.28], [2.13, 5.54, 46.28], [4.07, 7.39, 44.25], [2.12, 5.53, 42.32], [4.01, 7.28, 40.12], [2.07, 5.88, 37.89], [0.25, 7.16, 35.37], [2.13, 1.82, 50.11], [0.18, 3.67, 48.28], [2.13, 1.83, 46.28], [4.07, 3.68, 44.25], [2.12, 1.83, 42.32], [0.21, 3.86, 40.27], [2.12, 1.8, 38.62], [4.01, 3.76, 36.47], [2.13, 16.65, 50.11], [0.18, 18.5, 48.28], [2.13, 16.66, 46.28], [4.07, 18.51, 44.25], [2.12, 16.65, 42.32], [0.17, 18.61, 40.43], [2.13, 16.8, 38.71], [4.05, 18.59, 36.31]], "largest_force_eV_per_A": 0.033}, "notes_on_the_results": {"warnings": ["The joined cell has rearranged, moving an atom of S in BiCuS₂ by 3.0 Å, and another search could end elsewhere.", "The crystals have begun to react or mix, and the values include that. These atoms have lost at least half of their shortest bonds to their own crystal, and are bonded to the other: 1 S of BiCuS₂ (from Cu to Pr).", "The comparison with measurements had no search of the whole zone, and took every spin–orbit shift from r²SCAN, so it doesn't test how the edges of BiCuS₂ are found here."]}, "run_times": ["structure search with the learned potential PET-MAD and D3 (136 atoms): 263 s on 16 vCPUs (AMD EPYC).", "r²SCAN+rVV10 potentials and edges of a bulk crystal in our DFT code (16 atoms): 9 s on 16 vCPUs (AMD EPYC).", "HSE06 band edges of a bulk crystal in our DFT code (16 atoms): 8 s on 60 vCPUs (AMD EPYC).", "r²SCAN+rVV10 relaxation of a slab in our DFT code, 2 runs (96 to 136 atoms): 174 to 2,742 s each on 16 vCPUs (AMD EPYC, Intel Xeon).", "r²SCAN+rVV10 single point of a slab in our DFT code (136 atoms): 312 s on 60 vCPUs (Intel Xeon).", "r²SCAN+rVV10 single point of a slab in our DFT code (96 atoms): 134 s on 16 vCPUs (Intel Xeon).", "r²SCAN+rVV10 relaxation of a slab in our DFT code (40 atoms): 782 s on 16 vCPUs (Intel Xeon).", "r²SCAN+rVV10 single point of a slab in our DFT code (40 atoms): 227 s on 16 vCPUs (Intel Xeon).", "HSE06 band edges of BiCuS₂, at listed points and over the zone, in our DFT code (16 atoms): 25 s on 16 vCPUs (AMD EPYC).", "HSE06 band edges of BiCuS₂ over the zone, without and with spin–orbit coupling, each started from r²SCAN, in our DFT code (16 atoms): 782 s on 16 vCPUs (Intel Xeon)."]}